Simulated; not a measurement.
{"title": "A molecule parts over two of the surface's atoms (the etchant: HCl; the proton's relay: none; the surface: bare amorphous HfO₂; the earlier steps: 2 × HCl on one Hf; the atoms to which its halves are drawn: Hf and O)", "sort": "a molecule parts over two of the surface's atoms", "series": [{"series": "A molecule parts over two of the surface's atoms (the etchant: HCl; the proton's relay: none; the earlier steps: 2 × HCl on one cation; the atoms to which its halves are drawn: a cation and O)", "what_changes": "the surface and its site", "here": "bare amorphous HfO₂; Hf and O"}, {"series": "A molecule parts over two of the surface's atoms (the etchant: HCl; the proton's relay: none; the surface: bare amorphous HfO₂; the atoms to which its halves are drawn: Hf and O; the earlier steps' gas: HCl)", "what_changes": "the number of earlier steps on that atom", "here": "2"}, {"series": "A molecule parts over two of the surface's atoms (the etchant: HX; the proton's relay: none; the surface: bare amorphous HfO₂; the earlier steps: 2 × HX on one Hf; the atoms to which its halves are drawn: Hf and O)", "what_changes": "the halogen X", "here": "Cl"}], "method": "The structures were to be converged with r²SCAN+rVV10 on a slab, in the DFT code, after any search for them with a learned potential.", "no_result": "The step wasn't searched, since the product of the earlier step *HfCl + *O + HCl(g) → *HfCl–Cl + *O–H rearranged as it relaxed. ", "run_times": ["search for the lowest product with the learned potential PET-MAD and D3(BJ), 3 runs (95 to 97 atoms): 228 to 373 s each on 16 vCPUs (AMD EPYC, Intel Xeon).", "r²SCAN+rVV10 relaxation, with the learned potential PET-MAD choosing the steps, 7 runs (93 to 97 atoms): 44 to 221 s each on 16 vCPUs (AMD EPYC, Intel Xeon, Intel Xeon 6975P-C).", "r²SCAN+rVV10 single point, with a search for lower electronic states, 7 runs (93 to 97 atoms): 77 to 835 s each on 16 vCPUs (AMD EPYC, Intel Xeon).", "r²SCAN+rVV10 relaxation of a molecule in the DFT code, with the learned potential PET-MAD choosing the steps (2 atoms): 11 s on 8 vCPUs (AMD EPYC).", "r²SCAN+rVV10 single point of a molecule in the DFT code, with a search for lower electronic states (2 atoms): 15 s on 8 vCPUs (AMD EPYC)."]}